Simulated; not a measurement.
{"formula": "V10Mn", "space_group": "C2/m", "property": "altermagnetism and spin splitting", "method": {"name": "r²SCAN", "program": "dft", "known_error": "Its classing of a given order agreed with a second analysis for all 137 antiferromagnets in our tests, so it is as sure as the calculated order and structure."}, "notes": ["In the calculated order, spins are opposed in all of the Mn–V2 pairs at 2.54 Å and in all of the Mn–V5 pairs at 2.56 Å. An element's sites are numbered as they come in the structure. The real crystal's pattern can be another.", "The remaining notes are on the crystal's structure and ground state.", "r²SCAN can give a metal moments that are too large, or that the real one lacks, and can choose the wrong order."], "values": {"is_altermagnet": false, "largest_spin_moment_within_a_sphere_μB": 2.12}, "structure": {"cell": {"a": 13.864, "b": 4.174, "c": 5.014, "beta": 88.5}, "sites": [["V", "4i", 0.0909, 0, 0.4536], ["V", "4i", 0.1815, 0, 0.913], ["V", "4i", 0.2724, 0, 0.3633], ["V", "4i", 0.3634, 0, 0.8137], ["V", "4i", 0.4554, 0, 0.2712], ["Mn", "2a", 0, 0, 0]], "relaxed_in": "r²SCAN", "starting_structure": "a guess, made by putting other elements into another crystal's structure, and relaxing or resizing it with learned potentials"}, "ground_state": {"method": "r²SCAN", "program": "dft", "energy_above_hull_meV_per_atom": 9, "magnetic_order": "antiferromagnetic"}, "notes_on_the_results": {"notes": ["It isn't an altermagnet, since a translation takes one spin's atoms to the other's, which makes the two spins' bands the same at every k-point. None of the orders that were searched is one."]}}